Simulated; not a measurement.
{"property": "how strain changes a point defect's energies", "host": "zinc-blende BN", "formula": "BN", "defect": "Be on a site of B paired with C on a site of B", "symbol": "Be_B–C_B", "method": "Plane-wave PAW DFT, in a supercell of 256 sites with one k-point away from Γ, Gaussian smearing of 0.01 eV and no symmetry, at 0 K and without vibrations, dispersion or spin–orbit coupling. Each charge starts from its own lowest site, structure and spin, which a search of many sites, rebonded shapes and random moves had found in r²SCAN and HSE06, without strain and with an older build. HSE06 relaxed the atoms to 0.005 eV/Å without strain, and to 0.01 at each strain of the series. DD-r²SCAN and r²SCAN each moved the atoms again, without strain. Each method has its own lattice and elastic constants, and its cutoff's middle is 510 eV in HSE06, 570 eV in DD-r²SCAN and 570 eV in r²SCAN. DD-r²SCAN is a dielectric-dependent global hybrid on r²SCAN, whose 22.4% of exact exchange is the inverse of r²SCAN's optical permittivity. G₀W₀ gives only the slope of the host's gap, on r²SCAN's orbitals and lattice and among 6×6×6 k-points. Each relaxed cell was searched for lower electronic states. A strained one starts from the unstrained structure and magnetic order, so another form may come lower under strain. Dipoles come from the stress less the perfect supercell's, averaged over the defect's own symmetry. Charged formation energies have Kumagai and Oba's correction, with r²SCAN's static permittivity and its slope in the strain. Their dipoles take the band edge's own slope, in place of the program's estimated offset.", "known_error": "Against measurements, and as a share of their mean size, HSE06 missed the volumes of 12 dopants in Si, Ge, GaAs and diamond by 20% on average, the pressure shifts of 16 levels in Si, Ge, GaAs and InP by 19%, and the traceless dipoles of 6 defects in Si and diamond by 26%, with every clear sign right. Most of those levels' shifts are largely the band's own. No other host was checked, and so no oxide or nitride.", "definitions": "Strain and stress are positive in tension. The conventional cell's a lies along x and its b in the plane of x and y, and tensors are listed as xx, yy, zz, yz, xz and xy. The elastic dipole is minus the formation energy's slope in the strain, with the atoms' chemical potentials fixed. The relaxation volume is that energy's slope in the pressure, where 1 Å³ is 6.24 meV/GPa. It's the crystal's change of volume at a fixed number of sites. An atom's listed neighbours are only its nearest, and may leave out bonds that are over about a tenth longer. A charged defect's values depend on where its electrons go, and have the Fermi level tied to the valence band's top unless they name the conduction band. Where a strain splits either edge, dipoles and slopes take its mean, while the series takes the highest valence state and the lowest conduction one. Under biaxial strain the crystal is a film on the named plane with a free face, and under uniaxial stress a bar along the named direction with free sides, both by linear elasticity. Slopes are for the printed orientation under each equivalent plane or direction. The series takes at each sign the one that lowers the energy most, as if the defect could turn. Each charge is oriented and turned by itself, so the difference of two charges' printed slopes needn't be a level's.", "notes": ["At the charge -2: In the search this pair lay above its separated parts at every Fermi level, so it isn't bound, and would last only while they can't move."], "host_crystal": {"space_group": "F-43m", "a_b_c_Å": {"HSE06": [3.596, 3.596, 3.596], "DD-r²SCAN": [3.592, 3.592, 3.592], "r²SCAN": [3.61, 3.61, 3.61]}, "volume_per_atom_Å3": {"HSE06": 5.81, "DD-r²SCAN": 5.79, "r²SCAN": 5.88}, "bulk_modulus_GPa": {"HSE06": 404, "DD-r²SCAN": 411, "r²SCAN": 390}, "elastic_constants_in_HSE06_GPa": {"C11": 841, "C12": 186, "C44": 482}, "band_gap_eV": {"HSE06": 5.8, "DD-r²SCAN": 6.7, "r²SCAN": 5.0}, "gap_under_pressure_meV_per_GPa": {"HSE06": 3.3, "DD-r²SCAN": 3.8, "r²SCAN": 3.3, "G₀W₀": 5.0}, "dipole_to_add_per_unit_charge_for_the_conduction_band_in_HSE06_eV": [1.3, 1.3, 1.3, 0.0, 0.0, 0.0]}, "states": [{"charge": 0, "net_spin_μB": 0, "structure_in_HSE06": {"point_group_within_0.04_Å": "m", "in_words": "One Be has 4 N at 1.63 to 1.68 Å, and lies on a site of B, which in the perfect crystal has 4 neighbours at a mean 1.56 Å. One C has 4 N at 1.46 to 1.51 Å, and lies on a site of B, which in the perfect crystal has 4 neighbours at a mean 1.56 Å.", "nearest_atoms_Å": ["Be -0.02 0.91 -0.91", "C 0.02 -0.91 0.91", "N 0.90 -0.09 0.09", "N -0.86 -0.04 1.77", "N 0.86 -1.78 1.78", "N -0.86 -1.77 0.04", "N -0.95 1.85 0.05", "N -0.95 -0.05 -1.85", "N 0.94 1.84 -1.84"]}, "Bader_charges_and_volumes_in_HSE06": "Be +1.69 e and 1.3 Å³; C +1.16 e and 3.8 Å³; the perfect host's B +2.24 e and 1.5 Å³; the perfect host's N -2.24 e and 10.1 Å³", "elastic_dipole_eV": {"HSE06": [1.7, 3.0, 3.0, -0.5, -0.1, 0.1], "DD-r²SCAN": [1.8, 3.1, 3.1, -0.5, -0.1, 0.1], "r²SCAN": [1.9, 3.2, 3.2, -0.5, -0.1, 0.1]}, "relaxation_volume_Å3": {"HSE06": 1.0, "DD-r²SCAN": 1.0, "r²SCAN": 1.1}, "slopes_of_the_formation_energy": {"meV_per_%_of_biaxial_strain": {"(0 0 1), (0 1 0)": {"HSE06": -34, "DD-r²SCAN": -35, "r²SCAN": -38}, "(1 0 0)": {"HSE06": -52, "DD-r²SCAN": -54, "r²SCAN": -56}}, "meV_per_%_of_strain_under_uniaxial_stress": {"[1 1 0], [1 0 -1]": {"HSE06": -18, "DD-r²SCAN": -19, "r²SCAN": -20}, "[1 -1 0], [1 0 1]": {"HSE06": -16, "DD-r²SCAN": -17, "r²SCAN": -18}, "[0 1 1]": {"HSE06": -21, "DD-r²SCAN": -22, "r²SCAN": -23}, "[0 1 -1]": {"HSE06": -32, "DD-r²SCAN": -32, "r²SCAN": -33}}}}, {"charge": -2, "net_spin_μB": 0, "structure_in_HSE06": {"point_group_within_0.04_Å": "1", "in_words": "One Be has 4 N at 1.64 to 1.66 Å, and lies on a site of B, which in the perfect crystal has 4 neighbours at a mean 1.56 Å. One C has 3 N at 1.44 to 1.49 Å and 1 B at 1.59 Å, and lies 0.67 Å from a site of B, which in the perfect crystal has 4 neighbours at a mean 1.56 Å. The host's other largest moves are B by 0.46 Å.", "nearest_atoms_Å": ["Be 0.21 -1.10 -0.72", "C -0.21 1.10 0.72", "N -0.77 -0.12 0.17", "N -0.68 1.58 2.02", "N 1.05 1.62 0.13", "B -1.33 2.23 0.79", "N 1.15 -2.06 0.21", "N 1.14 -0.16 -1.70", "N -0.75 -2.05 -1.69"]}, "Bader_charges_and_volumes_in_HSE06": "Be +1.69 e and 1.3 Å³; C +0.43 e and 4.8 Å³", "elastic_dipole_eV": {"HSE06": [13.6, 15.1, 20.6, -4.9, 5.0, -7.7], "DD-r²SCAN": [14.0, 15.5, 21.2, -5.0, 5.0, -8.0], "r²SCAN": [13.4, 14.8, 20.6, -4.9, 4.9, -7.7]}, "relaxation_volume_Å3": {"HSE06": 6.5, "DD-r²SCAN": 6.6, "r²SCAN": 6.7}, "relaxation_volume_with_the_Fermi_level_at_the_conduction_band_Å3": {"HSE06": 5.5, "DD-r²SCAN": 5.4, "r²SCAN": 5.6}, "slopes_of_the_formation_energy": {"meV_per_%_of_biaxial_strain": {"(0 0 1)": {"HSE06": -197, "DD-r²SCAN": -204, "r²SCAN": -196}, "(0 1 0)": {"HSE06": -275, "DD-r²SCAN": -286, "r²SCAN": -277}, "(1 0 0)": {"HSE06": -297, "DD-r²SCAN": -307, "r²SCAN": -297}}, "meV_per_%_of_strain_under_uniaxial_stress": {"[1 1 0]": {"HSE06": -22, "DD-r²SCAN": -24, "r²SCAN": -22}, "[1 -1 0]": {"HSE06": -176, "DD-r²SCAN": -182, "r²SCAN": -175}, "[1 0 -1]": {"HSE06": -89, "DD-r²SCAN": -94, "r²SCAN": -91}, "[0 1 1]": {"HSE06": -101, "DD-r²SCAN": -106, "r²SCAN": -101}, "[0 1 -1]": {"HSE06": -198, "DD-r²SCAN": -204, "r²SCAN": -198}, "[1 0 1]": {"HSE06": -188, "DD-r²SCAN": -194, "r²SCAN": -188}}}}], "levels": [{"transition": "(0/-2)", "notes": ["In r²SCAN it lies outside the gap."], "above_the_valence_band_eV": {"HSE06": 5.75, "DD-r²SCAN": 6.17, "r²SCAN": 5.04}, "growth_of_its_distance_from_the_valence_band_meV_per_GPa": {"HSE06": 17, "DD-r²SCAN": 17, "r²SCAN": 17}, "growth_of_its_distance_from_the_conduction_band_meV_per_GPa": {"HSE06": -14, "DD-r²SCAN": -14, "r²SCAN": -14}}], "agreement_of_the_methods": "Each of the defect's volumes and slopes has 3 methods. Of the 20 that aren't close to zero, they agree on every sign, and their range is a median 4% of the largest size. They agree on the order of the charges' volumes.", "series_in_HSE06": {"hydrostatic_pressure": {"volume_change_%": [-1.5, 0.0, 1.5], "pressure_GPa": [6.24, 0.0, -5.89], "band_gap_eV": [5.824, 5.805, 5.784], "charge_0": {"change_in_formation_energy_meV": [38, 0, -39], "mean_distance_from_Be_to_its_4_nearest_N_Å": [1.635, 1.645, 1.655], "mean_distance_from_C_to_its_4_nearest_N_Å": [1.487, 1.493, 1.5]}, "charge_-2": {"change_in_formation_energy_meV": [248, 0, -251], "mean_distance_from_Be_to_its_4_nearest_N_Å": [1.639, 1.649, 1.659], "mean_distance_from_C_to_its_3_nearest_N_Å": [1.46, 1.466, 1.473]}, "(0/-2)_above_the_valence_band_eV": [5.852, 5.748, 5.642], "notes": ["At -1.5%, (0/-2) lies in the conduction band, so the charge -2 isn't stable in the gap there, though the supercell holds it."]}, "biaxial_strain_on_(0 0 1)_unless_another_is_named": {"strain_%": [-2.0, -1.0, 0.0, 1.0, 2.0], "stress_GPa": [-20.32, -9.8, 0.0, 9.12, 17.6], "volume_change_per_unit_strain": 1.56, "band_gap_eV": [5.566, 5.687, 5.805, 5.522, 5.257], "rise_of_the_valence_top_beyond_its_mean_slope_meV": [110, 52, 0, 95, 186], "what_spin–orbit_coupling_would_add_to_that_rise_meV": [-1, -1, 0, -8, -7], "charge_0": {"plane": ["(0 0 1)", "(0 0 1)", null, "(1 0 0)", "(1 0 0)"], "change_in_formation_energy_meV": [58, 32, 0, -55, -114], "mean_distance_from_Be_to_its_4_nearest_N_Å": [1.626, 1.635, 1.645, 1.656, 1.667], "mean_distance_from_C_to_its_4_nearest_N_Å": [1.479, 1.486, 1.493, 1.5, 1.506]}, "charge_-2": {"plane": ["(0 0 1)", "(0 0 1)", null, "(1 0 0)", "(1 0 0)"], "change_in_formation_energy_meV": [159, 91, 0, -495, -989], "mean_distance_from_Be_to_its_4_nearest_N_Å": [1.628, 1.638, 1.649, 1.66, 1.671], "mean_distance_from_C_to_its_3_nearest_N_Å": [1.453, 1.46, 1.466, 1.472, 1.479]}, "(0/-2)_above_the_valence_band_eV": [5.798, 5.777, 5.748, 5.528, 5.31], "notes": ["At -2%, -1%, +1% and +2%, (0/-2) lies in the conduction band, so the charge -2 isn't stable in the gap there, though the supercell holds it."]}, "uniaxial_stress_along_[1 1 0]_unless_another_is_named": {"strain_%": [-1.0, 0.0, 1.0], "stress_GPa": [-9.84, 0.0, 9.25], "volume_change_per_unit_strain": 0.79, "band_gap_eV": [5.718, 5.805, 5.655], "rise_of_the_valence_top_beyond_its_mean_slope_meV": [53, 0, 47], "what_spin–orbit_coupling_would_add_to_that_rise_meV": [-7, 0, -7], "charge_0": {"direction": ["[1 -1 0]", null, "[0 1 -1]"], "change_in_formation_energy_meV": [15, 0, -33], "mean_distance_from_Be_to_its_4_nearest_N_Å": [1.64, 1.645, 1.651], "mean_distance_from_C_to_its_4_nearest_N_Å": [1.49, 1.493, 1.496]}, "charge_-2": {"direction": ["[1 1 0]", null, "[0 1 -1]"], "change_in_formation_energy_meV": [-85, 0, -298], "mean_distance_from_Be_to_its_4_nearest_N_Å": [1.644, 1.649, 1.655], "mean_distance_from_C_to_its_3_nearest_N_Å": [1.461, 1.466, 1.468]}, "(0/-2)_above_the_valence_band_eV": [5.698, 5.748, 5.615]}}, "run_times": ["HSE06 relaxation and search for lower states of the perfect supercell, in the DFT code (256 atoms): 29 s on one H200.", "HSE06 relaxation and search for lower states, in the DFT code, 2 runs (256 atoms): 42 s each on one H100.", "HSE06 relaxations and searches for lower states under strain of the perfect supercell, in the DFT code, 2 runs (256 atoms): 44 to 46 s each on one H100.", "HSE06 relaxations and searches for lower states under strain of the perfect supercell, in the DFT code, 4 runs (256 atoms): 42 to 103 s each on one H200.", "HSE06 relaxations and searches for lower states under strain, in the DFT code, 2 runs (256 atoms): 170 to 176 s each on one H100.", "DD-r²SCAN relaxation and search for lower states of the perfect supercell, in the DFT code (256 atoms): 29 s on one H200.", "DD-r²SCAN relaxation and search for lower states, in the DFT code, 2 runs (256 atoms): 35 to 42 s each on one H100.", "r²SCAN relaxation and search for lower states of the perfect supercell, in the DFT code (256 atoms): 100 s on 8 vCPUs (AMD EPYC).", "r²SCAN relaxation and search for lower states, in the DFT code, 2 runs (256 atoms): 136 to 162 s each on 8 vCPUs (AMD EPYC 9755)."]}